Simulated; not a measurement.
{"formula": "AgPdO3", "space_group": "Cmmm", "property": "orbital make-up of the electronic states", "method": {"name": "r²SCAN, with Löwdin's projections of the states", "program": "our DFT code", "known_error": "In our tests on 61 crystals, our DFT code and VASP agreed within 0.05 eV on a centre and 1 point on a share nine times in ten, but another choice of orbitals often changes a share by 10 to 60% of itself, and typically moves a centre by 0.1 eV, or by 0.3 for an early metal's d and 0.7 for a metal's p."}, "notes": ["Our DFT code projects the states on free atoms' orbitals, made orthogonal by Löwdin's method, and our own script averages over energy, so counts and shares are approximate.", "A shell's centre is the mean energy of the middle 80% of its filled states, over all its element's atoms, and its marks are the means around their 10% and 90% points. Its count includes its share of the bonds, so a formally empty shell has one too.", "What a shell has below the lowest energy that is counted, as in the 2s bands of N, O and F, is left out, so its count can be short.", "Energies are from the Fermi level, and states are counted down to −12 eV. A shell may have gaps between its marks, so its centre is a mean and needn't be a level. Weight in a distant band can pull a mark far out, and the centre too.", "Densities of states are of both spins, and are converged to about 5%, except beside narrow peaks and in dips. Those at the Fermi level are averaged over about 0.1 eV, so beside a steep edge they take in its tail.", "The rest of the states lies in shells that aren't named, such as most elements' outer s, or in no orbital, as between the atoms. Most metals' empty p shells aren't projected on, so their neighbours' counts and shares take in part of that weight.", "The remaining notes are on the crystal's structure and ground state.", "Without a U, r²SCAN can turn an insulating oxide or halide with moments into a metal.", "r²SCAN can give a metal moments that are too large, or that the real one lacks, and can choose the wrong order."], "caution": "The crystal's structure or ground state is in some doubt; see the notes after the results.", "structure": {"cell": {"a": 7.269, "b": 10.447, "c": 3.099}, "sites": [["Ag", "2a", 0, 0, 0], ["Ag", "2b", 0.5, 0, 0], ["Pd", "4f", 0.25, 0.25, 0.5], ["O", "4j", 0, 0.165, 0.5], ["O", "8p", 0.2051, 0.3682, 0]], "relaxed_in": "r²SCAN", "starting_structure": "a guess, made by putting other elements into another crystal's structure, and relaxing or resizing it with learned potentials"}, "values": {"filled_shells": {"Ag 4d": {"electrons_per_atom": 9.4, "centre_eV": -3.79, "lower_mark_eV": -6.6, "upper_mark_eV": -1.4}, "Pd 4d": {"electrons_per_atom": 7.9, "centre_eV": -4.39, "lower_mark_eV": -7.2, "upper_mark_eV": -1.7}, "O 2p": {"electrons_per_atom": 4.8, "centre_eV": -4.14, "lower_mark_eV": -7.1, "upper_mark_eV": -1.3}}, "states_at_the_fermi_level_per_eV_per_atom": 0.41, "mean_states_per_eV_per_atom_in_ranges_from_the_fermi_level": {"−1.5 to 0 eV": 0.5, "−0.3 to 0 eV": 0.34, "0 to 0.3 eV": 0.38, "0 to 1.5 eV": 0.39}, "shares_at_the_fermi_level_percent": {"O 2p": 53, "Ag 4d": 27, "Pd 4d": 15, "the rest": 4}, "states_at_the_fermi_level_per_eV_per_atom_of_its_element": {"Ag 4d": 0.55, "Pd 4d": 0.31, "O 2p": 0.36}}, "ground_state": {"method": "r²SCAN", "program": "our DFT code", "energy_above_hull_meV_per_atom": 12, "magnetic_order": "ferromagnetic", "kind_of_order_is_decided_in_this_method": false}, "notes_on_the_results": {"notes": ["Within 1.5 eV of the Fermi level the density of states, per eV and atom and averaged over about 0.1 eV, is highest (0.97) at −1.20 eV. Within 1.5 eV of the Fermi level it is lowest (0.21) at +0.60 eV.", "The remaining notes are on the crystal's structure and ground state.", "The magnetic order is undecided, since the lowest states are too close to rank with confidence."]}, "run_times": {"this_property": ["Our DFT code, r²SCAN single point with density of states (10 atoms, 396 k-points, 2,541-point k-mesh for the density of states, spin-polarised): 43 s on 16 vCPUs (AMD EPYC)."]}}